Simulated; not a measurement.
{"formula": "Ac2AuP2O", "space_group": "C2/m", "property": "effective masses", "method": {"name": "r²SCAN without spin–orbit coupling or phonons, as the bare bands' conductivity masses, averaged over each edge's carriers at 300 K", "program": "The DFT code and BoltzTraP2 26.3.1"}, "notes": ["A carrier's mass is the harmonic mean over directions.", "The distance to the next band is the least at one k-point, among the states within 0.1 eV of the edge.", "Spin–orbit coupling on its heavy atoms can change the masses markedly.", "Coordinates of k are in the reciprocal axes of the conventional cell.", "The remaining notes are on the crystal's structure and ground state.", "The ground state's two gaps alone don't show whether spin–orbit coupling has inverted the bands."], "caution": "Some of these results are doubtful; see the notes after them.", "structure": {"cell": {"a": 15.914, "b": 4.369, "c": 10.399, "beta": 129.97}, "sites": [["Ac", "4i", 0.1296, 0, 0.4501], ["Ac", "4i", 0.1732, 0, 0.1121], ["Au", "4i", 0.4118, 0, 0.2035], ["P", "4i", 0.1434, 0, 0.7674], ["P", "4i", 0.4577, 0, 0.8627], ["O", "4i", 0.2752, 0, 0.4218]], "relaxed_in": "r²SCAN", "starting_structure": "a guess, made by putting other elements into another crystal's structure, and relaxing or resizing it with learned potentials"}, "values": {"electron_mass_mₑ": 0.28, "electron_masses_by_direction_mₑ": {"along a": 0.12, "along b": 0.62, "normal to the ab plane": 1.1}, "electron_density_of_states_mass_mₑ": 0.66, "effective_density_of_conduction_states_at_300_K_per_cm3": 1.3e+19, "conduction_bottom_at": "near k = (0.23, 0.02, −0.4)", "distance_to_the_next_conduction_band_eV": 0.61, "hole_mass_mₑ": 0.36, "hole_masses_by_direction_mₑ": {"along b": 0.16, "at 15° from a": 0.55, "at 15° from the normal to the ab plane": 3.6}, "hole_density_of_states_mass_mₑ": 0.65, "effective_density_of_valence_states_at_300_K_per_cm3": 1.3e+19, "valence_top_at": "Γ", "distance_to_the_next_valence_band_eV": 0.44}, "ground_state": {"method": "r²SCAN", "program": "dft", "energy_above_hull_meV_per_atom": 0, "magnetic_order": "none"}, "notes_on_the_results": {"notes": ["The gap of these bands, 0.11 eV, is well under HSE06's with spin–orbit coupling, 0.40, so a light band's mass is probably too light.", "The remaining notes are on the crystal's structure and ground state.", "In r²SCAN, a gap as narrow as this crystal's is often half the real one, or less."], "on_the_method": {"known_error": "These bands' gap is far from HSE06's, which our tests don't cover, and a light band's mass can then be off by a factor of two or more."}}, "run_times": {"this_property": ["r²SCAN single point with band energies, 6 runs (12 atoms, 81 k-points): from 12 s (bands at 60 k-points) to 25 s (bands at 259 k-points) on 16 vCPUs (AMD EPYC), summing to 1.8 min.", "r²SCAN single point with band energies (12 atoms, 81 k-points, bands at 1 k-point): 17 s on 4 vCPUs (AMD EPYC).", "BoltzTraP2, band interpolation and Boltzmann transport (12 atoms, 2 bands, 695 irreducible k-points): 21 s on 4 vCPUs (AMD EPYC).", "Together these used 31 vCPU-minutes."]}}